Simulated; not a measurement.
{"series": "Wet etching by H₃O⁺ (hydrolysis), with 3 further water molecules: SiF₃ bound to an organic group", "what_changes": "the group that leaves", "about": "These values are gathered from the members' own records, and the series may have further members that aren't given here. A pair of members is compared in the methods that have both. The methods disagree on it if two put it in opposite orders, each by more than any stated margin, and it's otherwise too close to tell if one is within that margin. Signs are counted likewise. A percentage is null where the mean size is within the margin. Agreement between methods doesn't show that they're right.", "quantities": [{"quantity": "the free-energy barrier at 25 °C, in kJ/mol, as the largest rise from the separate reactants, their complex or an intermediate", "methods_and_checks": ["Each cluster is a free molecule, whose name gives the bond that breaks after a dash, or as atoms 1 and 2 of its SMILES, and one step's rate isn't a film's etch rate. The functionals' values are def2-TZVPD single points by PySCF 2.15.1, in SMD water unless another continuum is named, on B3LYP-D4's structures, which a learned potential proposed, and with B3LYP-D4's vibrations. Any CCSD(T) is Psi4 1.11's DLPNO, with MP2's correction to the basis limit and ωB97M-V's solvation. The separate reactants are the cluster alone, and the etchant with its waters, each at 1 mol/L but for water, which is pure. Every method's barrier is along the path whose top is the lowest found by ωB97M-V, though it may start from a minimum beside that path, and every method's highest free energy is on that same path, which needn't be the lowest by the other methods. These calculations missed their check against measurements. ωB97M-V's barriers are 13 kJ/mol (17%) off on average for molecules in water, and order 49 of 53 clearly different pairs rightly, but its differences are about as far off as the measured ones are large. Against films' etch rates it's 27 kJ/mol (30%) off for Si, Ge and their compounds, and 44 (54%) too low for metals' oxides. It orders only 24 of 35 clear pairs of films rightly, and wrongly makes nitride faster than silica in dilute HF, and Ge slower than Si in H₂O₂.", {"for": ["SiF₃–CH₃", "SiF₃–C₂H₅", "SiF₃–CH=CH₂", "SiF₃–C≡CH", "SiF₃–C₆H₅", "SiF₃–CH₂OH", "SiF₃–CH₂F", "SiF₃–CH₂Cl"], "about": "H₃O⁺ has to stay beside the bond, and one of its own few waters attacks, so its barrier is probably higher than in a bath. "}, "Water's own path also runs in such a bath, so a barrier above water's doesn't mean that this etchant slows the step."], "members": [{"member": "SiF₃–CH₃", "note": "Associative.", "PBE0-D3(BJ)": 178.3, "r²SCAN-D4": 164.7, "LC-ωPBE-D3(BJ)": 182.0, "CCSD(T)": 198.6, "ωB97M-V in C-PCM": 198.5}, {"member": "SiF₃–C₂H₅", "note": "Associative.", "PBE0-D3(BJ)": 175.8, "r²SCAN-D4": 161.4, "LC-ωPBE-D3(BJ)": 179.7, "CCSD(T)": 195.4, "ωB97M-V in C-PCM": 196.3}, {"member": "SiF₃–CH=CH₂", "note": "Associative.", "PBE0-D3(BJ)": 140.3, "r²SCAN-D4": 124.0, "LC-ωPBE-D3(BJ)": 146.9, "CCSD(T)": 165.0, "ωB97M-V in C-PCM": 161.4}, {"member": "SiF₃–C≡CH", "note": "Associative.", "PBE0-D3(BJ)": 117.8, "r²SCAN-D4": 104.6, "LC-ωPBE-D3(BJ)": 127.2, "CCSD(T)": 143.5, "ωB97M-V in C-PCM": 142.7}, {"member": "SiF₃–C₆H₅", "note": "Associative.", "PBE0-D3(BJ)": 141.1, "r²SCAN-D4": 125.7, "LC-ωPBE-D3(BJ)": 146.9, "ωB97M-V in C-PCM": 158.5}, {"member": "SiF₃–CH₂OH", "note": "Associative.", "PBE0-D3(BJ)": 161.4, "r²SCAN-D4": 145.2, "LC-ωPBE-D3(BJ)": 166.6, "CCSD(T)": 183.3, "ωB97M-V in C-PCM": 184.7}, {"member": "SiF₃–CH₂NH₂", "note": "Associative.", "ωB97M-V": 124.5, "PBE0-D3(BJ)": 124.9, "r²SCAN-D4": 115.9, "LC-ωPBE-D3(BJ)": 126.8, "CCSD(T)": 133.5, "ωB97M-V in C-PCM": 127.3}, {"member": "SiF₃–CH₂F", "note": "Associative.", "PBE0-D3(BJ)": 164.2, "r²SCAN-D4": 147.5, "LC-ωPBE-D3(BJ)": 169.4, "CCSD(T)": 184.7, "ωB97M-V in C-PCM": 187.0}, {"member": "SiF₃–CH₂Cl", "note": "Associative.", "PBE0-D3(BJ)": 174.0, "r²SCAN-D4": 159.1, "LC-ωPBE-D3(BJ)": 178.3, "CCSD(T)": 194.4, "ωB97M-V in C-PCM": 194.4}]}, {"quantity": "the path's highest free energy above the separate reactants at 25 °C, in kJ/mol", "methods_and_checks": ["Each cluster is a free molecule, whose name gives the bond that breaks after a dash, or as atoms 1 and 2 of its SMILES, and one step's rate isn't a film's etch rate. The functionals' values are def2-TZVPD single points by PySCF 2.15.1, in SMD water unless another continuum is named, on B3LYP-D4's structures, which a learned potential proposed, and with B3LYP-D4's vibrations. Any CCSD(T) is Psi4 1.11's DLPNO, with MP2's correction to the basis limit and ωB97M-V's solvation. The separate reactants are the cluster alone, and the etchant with its waters, each at 1 mol/L but for water, which is pure. Every method's barrier is along the path whose top is the lowest found by ωB97M-V, though it may start from a minimum beside that path, and every method's highest free energy is on that same path, which needn't be the lowest by the other methods. These calculations missed their check against measurements. ωB97M-V's barriers are 13 kJ/mol (17%) off on average for molecules in water, and order 49 of 53 clearly different pairs rightly, but its differences are about as far off as the measured ones are large. Against films' etch rates it's 27 kJ/mol (30%) off for Si, Ge and their compounds, and 44 (54%) too low for metals' oxides. It orders only 24 of 35 clear pairs of films rightly, and wrongly makes nitride faster than silica in dilute HF, and Ge slower than Si in H₂O₂.", {"for": ["SiF₃–CH₃", "SiF₃–C₂H₅", "SiF₃–CH=CH₂", "SiF₃–C≡CH", "SiF₃–C₆H₅", "SiF₃–CH₂OH", "SiF₃–CH₂F", "SiF₃–CH₂Cl"], "about": "H₃O⁺ has to stay beside the bond, and one of its own few waters attacks, so its barrier is probably higher than in a bath. "}, "Water's own path also runs in such a bath, so a barrier above water's doesn't mean that this etchant slows the step."], "members": [{"member": "SiF₃–CH₃", "PBE0-D3(BJ)": 178.3, "r²SCAN-D4": 164.7, "LC-ωPBE-D3(BJ)": 182.0, "CCSD(T)": 198.6, "ωB97M-V in C-PCM": 198.5}, {"member": "SiF₃–C₂H₅", "PBE0-D3(BJ)": 175.8, "r²SCAN-D4": 161.4, "LC-ωPBE-D3(BJ)": 179.7, "CCSD(T)": 195.4, "ωB97M-V in C-PCM": 196.3}, {"member": "SiF₃–CH=CH₂", "PBE0-D3(BJ)": 140.3, "r²SCAN-D4": 124.0, "LC-ωPBE-D3(BJ)": 146.9, "CCSD(T)": 165.0, "ωB97M-V in C-PCM": 161.4}, {"member": "SiF₃–C≡CH", "PBE0-D3(BJ)": 117.8, "r²SCAN-D4": 104.6, "LC-ωPBE-D3(BJ)": 127.2, "CCSD(T)": 143.5, "ωB97M-V in C-PCM": 142.7}, {"member": "SiF₃–C₆H₅", "PBE0-D3(BJ)": 141.1, "r²SCAN-D4": 125.7, "LC-ωPBE-D3(BJ)": 146.9, "ωB97M-V in C-PCM": 158.5}, {"member": "SiF₃–CH₂OH", "PBE0-D3(BJ)": 161.4, "r²SCAN-D4": 145.2, "LC-ωPBE-D3(BJ)": 166.6, "CCSD(T)": 183.3, "ωB97M-V in C-PCM": 184.7}, {"member": "SiF₃–CH₂NH₂", "ωB97M-V": 84.4, "PBE0-D3(BJ)": 85.0, "r²SCAN-D4": 68.6, "LC-ωPBE-D3(BJ)": 82.9, "CCSD(T)": 95.8, "ωB97M-V in C-PCM": 85.9}, {"member": "SiF₃–CH₂F", "PBE0-D3(BJ)": 164.2, "r²SCAN-D4": 147.5, "LC-ωPBE-D3(BJ)": 169.4, "CCSD(T)": 184.7, "ωB97M-V in C-PCM": 187.0}, {"member": "SiF₃–CH₂Cl", "PBE0-D3(BJ)": 174.0, "r²SCAN-D4": 159.1, "LC-ωPBE-D3(BJ)": 178.3, "CCSD(T)": 194.4, "ωB97M-V in C-PCM": 194.4}]}]}